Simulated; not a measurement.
{"formula": "CoHf6Br15", "space_group": "Im-3m", "property": "effective masses", "method": {"name": "r²SCAN+rVV10 without spin–orbit coupling or phonons, as the bare bands' conductivity masses, averaged over each edge's carriers at 300 K", "program": "The DFT code and BoltzTraP2 26.3.1", "known_error": "We have no test on the edges of a gap that may lie between d levels, whose masses depend strongly on the functional."}, "notes": ["The distance to the next band is the least at one k-point, among the states within 0.1 eV of the edge.", "Spin–orbit coupling splits a degenerate valence top, and in our tests on nine cubic crystals made the holes' density-of-states mass 1.8 times lighter.", "The remaining notes are on the crystal's structure and ground state.", "The gap of a halide in r²SCAN+rVV10 is typically 25 to 35% too narrow, by our tests."], "structure": {"cell": {"a": 10.585}, "sites": [["Co", "2a", 0, 0, 0], ["Hf", "12e", 0.2301, 0, 0], ["Br", "6b", 0, 0.5, 0.5], ["Br", "24h", 0, 0.2508, 0.2508]], "relaxed_in": "r²SCAN+rVV10", "starting_structure": "a guess, made by putting other elements into another crystal's structure, and relaxing or resizing it with learned potentials"}, "values": {"electron_mass_mₑ": 1.2, "electron_density_of_states_mass_mₑ": 2.9, "effective_density_of_conduction_states_at_300_K_per_cm3": 1.2e+20, "conduction_bottom_at": "Γ", "distance_to_the_next_conduction_band_eV": 0.0, "hole_mass_mₑ": 0.98, "hole_density_of_states_mass_mₑ": 1.9, "effective_density_of_valence_states_at_300_K_per_cm3": 6.5e+19, "valence_top_at": "Γ", "distance_to_the_next_valence_band_eV": 0.0}, "ground_state": {"method": "r²SCAN+rVV10", "program": "dft", "energy_above_hull_meV_per_atom": 0, "magnetic_order": "none"}, "notes_on_the_results": {"notes": ["Three bands meet at the conduction bottom, to within 5 meV.", "Three bands meet at the valence top, to within 5 meV."]}, "run_times": {"this_property": ["r²SCAN+rVV10 single point with band energies, 5 runs (22 atoms, 3×3×3 k-mesh): from 9 s (bands at 10 k-points) to 36 s (bands at 320 k-points) on 16 vCPUs, summing to 2.1 min.", "BoltzTraP2, band interpolation and Boltzmann transport (22 atoms, 7 bands, 125 irreducible k-points): 3 s on 4 vCPUs (AMD EPYC).", "Together these used 33 vCPU-minutes."]}}